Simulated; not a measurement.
{"property": "local vibrational modes of a defect", "host": "monoclinic HfO₂", "formula": "HfO2", "defect": "S on a site of O paired with Sn on a site of Hf", "symbol": "S_O–Sn_Hf", "charge": "+4", "space_group_of_the_host": "P2_1/c", "series": ["Local modes of S on a site of O paired with another defect, in monoclinic HfO₂", "Local modes of S_O–Sn_Hf in monoclinic HfO₂, by charge", "Local modes of S_O–Sn_Hf(+4) across hosts"], "method": "Every value is calculated by DFT, and not measured, in the plane-wave PAW program VASP 6.6.1, and is in the meta-GGA r²SCAN unless it's under another method's name. The cell has 96 sites, on the lattice of r²SCAN in our DFT code, with one mean-value k-point, a cutoff of 500 eV and the PAW files Hf_sv_GW, O_GW_new, S_GW and Sn_d. Its charge has a uniform background, and its forces no correction for that. Each run began with a rough one in PBEsol, from neutral atoms, whose mismatch in charge can set off a BRMIX warning there. The form and spin that it starts from were the lowest at this charge in HSE06, in a search of many sites, shapes and spins in our DFT code, on an earlier build, in which this charge is stable for some Fermi levels. That leaves out states whose carrier spreads into the host's bands. Such a search misses a lower form in about 4% of cases. r²SCAN relaxed that start, and moved the light atom (S#1) by ±0.02 Å along three axes. The other force constants began as the perfect supercell's in r²SCAN, with guessed springs for new bonds. Those that a local mode needs were then calculated, by further moves along it, until at least 95% of it lay along calculated moves. That analysis is by our own code. To compare methods, the screened hybrid HSE06 and the GGAs PBEsol and RPBE were each set to relax the defect in that cell, and to move it there along the highest of those modes, up to three (only the highest of a degenerate set), allowing for a small change in their shape. All keep that one lattice. Each method's own would change its values. There is no dispersion term, spin–orbit coupling, temperature or zero-point expansion of the lattice.", "lab_check": "For modes of heavier atoms, r²SCAN passed a check against 45 measured lines in semiconductors, with none in an oxide. It found no mode for one. Its harmonic values of the rest were 2.0% off on average and 9% at worst, and its changes between defects in one host were 8% off, with the right sign in 269 of the 270 that were over 3%. HSE06 was about 2% off, and PBEsol and RPBE 3 to 4% too low. Over both H and heavier atoms, 45 isotope shifts were 4.6% off. Most of the measured lines were read in abstracts, reviews and tables, and no mode in a gap of the host's bands was among them.", "known_error": "In 95 defects in oxides, nitrides and other crystals with wide gaps, a cell of about twice this size changed local modes by 0.5% on average and 2.6% at most, but for one that relaxed otherwise. A 2×2×2 k-mesh changed those of about 120 defects by 0.2% on average and 3% at most. Harder PAW files at 950 eV changed 115 defects' modes by 0.5% on average and 7% at most. Moving every atom changed three defects' by at most 0.2%. A mode near a band's edge can count as local in one cell and not in another, and one can be missed if it's weakly localised, above all in a gap, or if it lies mostly on a displaced neighbour. Under 1,000 cm⁻¹ HSE06's values, which come from its forces, are now and then rough. ", "definitions": "A local mode here lies outside the perfect crystal's phonon bands (over 1% above their top, or in a gap and 2.5% clear of them), and has at least 30% of its kinetic energy on the light atoms and their neighbours. The defect's other atoms may have modes of their own, which are given apart, and only where they were calculated and lie over 2% above the bands. The point group is that of the atoms within about 3 Å of the defect, to 0.05 Å. Modes that it makes degenerate are given as one, at their mean, since the cell's shape and its k-points can split them, and can lower the point group too. Wavenumbers are harmonic unless they're called anharmonic, and are for each element's commonest isotope. Whether a mode shows in infrared absorption or Raman scattering isn't calculated. A light atom's force constants and own wavenumbers are with every other atom held, along its three principal axes, and aren't lines of a spectrum. Its quartiles are those of the wavenumbers among which its kinetic energy along that axis is shared once all atoms move. Inside the host's bands these are rough, since they rest mostly on the perfect crystal's force constants, and are no sharp lines. A small v is a vacancy.", "structure_in_r²SCAN": {"shape": "One S lies between the sites, with 2 O at 1.54 to 1.59 Å, 1 Sn at 2.38 Å and 2 Hf at 2.65 to 3.22 Å. One Sn lies between the sites, with 5 O at 1.98 to 2.15 Å and 1 S at 2.38 Å. A 7-fold site of Hf is empty, 1.20 Å from the S and 1.18 Å from the Sn. A 3-fold site of O is empty, 1.40 Å from the S and 3.06 Å from the Sn. The two empty sites are 2.05 Å apart. Those two atoms are 2.38 Å apart.", "point_group": "C1", "atoms_Å": {"S#1": "0.000 0.000 0.000", "O#2": "-0.186 1.226 0.918", "O#3": "0.225 0.536 -1.478", "Sn#4": "2.315 -0.375 0.420", "Hf#5": "-1.506 -0.624 -2.089", "Hf#6": "-1.929 2.480 0.691"}, "largest_force_left_eV/Å": 0.008}, "electrons_in_r²SCAN": {"net_spin_μB": 0, "least_gap_within_one_spin_at_the_k_point_eV": 4.4, "energies_of_other_net_spins_above_it_unrelaxed_eV": {"2 μB": 4.14}}, "top_of_the_host's_phonon_bands_in_r²SCAN": "820 cm⁻¹, from the force constants of a perfect cell of 144 sites. Those lack the long-range field of the longest longitudinal optical waves, which may lie higher, or in a gap. Without that field a gap among the optical bands can also close, and a mode in it then isn't listed.", "local_modes": [{"r²SCAN_wavenumber_cm⁻¹": 983, "degeneracy": 1, "lies": "20% above the host's phonon bands", "motion": "It mainly stretches O#2–S#1.", "shares_of_its_kinetic_energy": {"O#2": 0.66, "S#1": 0.3}, "moves_for_a_longest_of_1": {"S#1": "0.08 -0.36 -0.30", "O#2": "-0.20 0.80 0.57"}, "changes_of_bonds_with_those_moves": {"S#1–O#2": 1.47, "S#1–O#3": -0.2, "S#1–Hf#5": -0.28, "S#1–Hf#6": 0.39}, "isotopes_in_r²SCAN": [{"change": "³⁴S in place of ³²S at S#1", "wavenumber_cm⁻¹": 974, "shift_cm⁻¹": -8.6}, {"change": "¹⁸O in place of ¹⁶O at O#2", "wavenumber_cm⁻¹": 946, "shift_cm⁻¹": -36.5}], "by_method_cm⁻¹": {"r²SCAN": 983, "HSE06": 1019, "PBEsol": 957, "RPBE": 956}, "methods'_range_as_%_of_their_mean": 6.4}, {"r²SCAN_wavenumber_cm⁻¹": 870, "degeneracy": 1, "lies": "6% above the host's phonon bands", "motion": "It mainly stretches O#3–S#1.", "shares_of_its_kinetic_energy": {"O#3": 0.65, "S#1": 0.26}, "moves_for_a_longest_of_1": {"S#1": "-0.02 -0.22 0.39", "O#2": "-0.04 0.13 0.03", "O#3": "0.20 0.45 -0.87"}, "changes_of_bonds_with_those_moves": {"S#1–O#3": 1.43, "S#1–Hf#5": 0.25}, "isotopes_in_r²SCAN": [{"change": "³⁴S in place of ³²S at S#1", "wavenumber_cm⁻¹": 863, "shift_cm⁻¹": -6.6}, {"change": "¹⁸O in place of ¹⁶O at O#3", "wavenumber_cm⁻¹": 839, "shift_cm⁻¹": -30.9}], "by_method_cm⁻¹": {"r²SCAN": 870, "HSE06": 915, "PBEsol": 852, "RPBE": 837}, "methods'_range_as_%_of_their_mean": 9.0}], "light_atoms_in_r²SCAN": [{"atom": "S#1", "neighbours_Å": {"O#2": 1.543, "O#3": 1.588, "Sn#4": 2.382, "Hf#5": 2.65, "Hf#6": 3.217}, "principal_axes": [{"axis": "-0.14 0.65 0.75", "force_constant_eV/Å²": 43.8, "own_wavenumber_cm⁻¹": 610, "quartiles_cm⁻¹": [230, 380, 980]}, {"axis": "-0.50 0.60 -0.62", "force_constant_eV/Å²": 31.9, "own_wavenumber_cm⁻¹": 521, "quartiles_cm⁻¹": [220, 450, 570]}, {"axis": "0.85 0.46 -0.24", "force_constant_eV/Å²": 23.2, "own_wavenumber_cm⁻¹": 444, "quartiles_cm⁻¹": [210, 450, 540]}]}], "bonds_by_method_Å": {"mean from S#1 to O#2 and O#3": {"r²SCAN": 1.566, "HSE06": 1.554, "PBEsol": 1.573, "RPBE": 1.581}}, "host_crystal": {"primitive_cell_Å": ["5.1136 0.0000 -0.0068", "0.0000 5.1816 0.0000", "-0.8647 0.0000 5.2237"], "supercell_matrices": {"96 sites": [[0, 0, -2], [2, 0, 1], [-1, -2, 0]]}}, "run_times": ["r²SCAN relaxation, force constants and local modes, in VASP, in the small cell (96 atoms): 4,711 s on 16 vCPUs (AMD EPYC).", "HSE06 relaxation and displacements, in VASP, in the small cell (96 atoms): 7,193 s on 32 vCPUs (AMD EPYC).", "PBEsol relaxation and displacements, in VASP, in the small cell (96 atoms): 1,435 s on 16 vCPUs (AMD EPYC).", "RPBE relaxation and displacements, in VASP, in the small cell (96 atoms): 1,784 s on 16 vCPUs (AMD EPYC).", "r²SCAN single point at another spin, in VASP, in the small cell (96 atoms): 160 s on 32 vCPUs (Intel Xeon)."]}